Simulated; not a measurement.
{"property": "nucleation of a metal on a surface: a small cluster, flat against heaped", "metal": "Cu", "atoms": 5, "substrate": "Si(100)-(2×1), with one H on each dimer atom", "series": ["Cu clusters on Si(100)-(2×1), with one H on each dimer atom, by the number of atoms", "Clusters of 5 atoms on Si(100)-(2×1), with one H on each dimer atom, by the metal", "Clusters of 5 Cu atoms, by the substrate"], "slab": "The slab was cut from the bulk crystal, with 7 atomic layers and an H-capped back. The lowest 2 layers and their H are held. Its cell has 80 atoms. This is the flat monohydride, whereas a wafer that was last cleaned in HF is rougher and richer in H.", "method": "Plane-wave PAW DFT, with a dipole correction, a 2×2 k-mesh shifted off Γ and 0.03 eV of Gaussian smearing, from which the energies are extrapolated to none. r²SCAN+rVV10 (cutoff 510 eV) chose the structures. PBEsol (510 eV) and rev-vdW-DF2 (510 eV) relaxed those again wherever they give a value, with no wider search. All are on r²SCAN+rVV10's lattice. In the DFT code each final energy had a search for lower electronic states with collinear spins, which doesn't try every magnetic order. There is no spin–orbit, zero-point or thermal term, and no vibrations were calculated. The free atom is in each method's lowest state, which needn't be the real atom's.", "search": "The learned potentials PET-MAD-S v1.6.0 and PET-OMat-S v1.0.0 (with D3) and a third one relaxed 550 random, grown and altered starts, some of them as deep as the lone adatom, and any that split or came within 4.3 Å of its periodic image was dropped. r²SCAN+rVV10 at 450 eV on a 1×1 k-mesh shifted off Γ began to relax 44 of their low structures, and went on with 16, of which 6 had the full settings. A potential also chose some of the relaxations' steps, but every structure here ends on DFT's own forces (at most 0.06 eV/Å, or 0.08 in the other relaxed methods). PBEsol's values for the heaped cluster of 4 are from another structure, which another search had chosen, and which is 0.05 eV lower in that method.", "definitions": "A cluster is heaped if an atom sits on top of others, or stands over 1.2 Å above one and clearly further from the slab, so an upright one counts. Any other is called flat, and can be tilted, puckered or even three-dimensional. Either may be a saddle. One under which a bond of the slab has parted counts apart, as reacted. Reactions, alloying and defects weren't searched for. But for their difference, the energies are of the lower of flat and heaped, and a positive binding is a gain.", "known_errors": "This method missed our own marks against measurements. In r²SCAN+rVV10, dimers' binding on metals had a median error of 47% (0.09 eV; always guessing the measured median gives 34%), too strong in 6 of 14, with the right sign in 10 of 11 changes over 0.1 eV. Lone atoms' binding, nearly all on metals, had a median error of 26% (0.53 eV; always guessing the measured median gives 15%), too strong in 21 of 26, with the right sign in 48 of 62 changes over 0.1 eV. Whether the flat cluster of six is the lower gave the observed wetting in 50 of 59 pairs, and wrongly said 'wets' in 9 and 'does not wet' in 0, while guessing that metals alone are wetted gets 50. No nitride, silica or passivated face was among these. A search of twice the effort from another seed, on 25 random pairs of this sort, ended over 0.1 eV lower for 8 of 129 structures and as much higher for 1 (by at most 1.2 eV, or 11% of that one's binding against free atoms). It found 6 forms that the first hadn't, and missed 3. With a denser mesh (and a metal one layer thicker) or a wider sheet, the binding per atom of 12 clusters of four against free atoms moved by at most 0.09 eV (2%). Heaped less flat moved by at most 0.11 eV (10% of its mean size), but for one case whose new search missed the lowest heap, by 2.0 eV.", "doubts": ["Some of these results are doubtful; see the notes after them."], "energies_eV": {"heaped less flat, for the whole cluster (positive if flat is lower)": {"r²SCAN+rVV10": 0.18, "PBEsol": 0.22, "rev-vdW-DF2": 0.09}, "binding per atom, against lone adatoms": {"r²SCAN+rVV10": 0.6, "PBEsol": 0.41, "rev-vdW-DF2": 0.64}, "binding of the last atom, against a lone adatom": {"r²SCAN+rVV10": 0.84, "PBEsol": 0.51, "rev-vdW-DF2": 0.88}, "energy per atom over the bulk metal": {"r²SCAN+rVV10": 1.29, "PBEsol": 1.13, "rev-vdW-DF2": 1.17}, "binding per atom, against free atoms": {"r²SCAN+rVV10": 2.84, "PBEsol": 2.95, "rev-vdW-DF2": 2.43}, "binding against two clusters, of 3 and 2 atoms": {"r²SCAN+rVV10": 1.17, "PBEsol": 0.92, "rev-vdW-DF2": 1.08}}, "agreement_on_the_sign": {"heaped less flat, for the whole cluster (positive if flat is lower)": "all 3 methods agree", "binding per atom, against lone adatoms": "all 3 methods agree"}, "reacted_over_the_lowest_intact_in_r²SCAN+rVV10_eV": -1.22, "structures_in_r²SCAN+rVV10": {"surface_cell_ang": [[10.87, 0.0], [0.0, 10.87]], "flat": {"shape": "planar", "raised_atoms": 0, "distances_between_neighbours_ang": [2.35, 2.39, 2.39, 2.39, 2.39, 2.41, 2.72], "each_atom's_nearest_in_the_slab_ang": ["H 1.66, Si 2.38", "Si 2.26, Si 2.28", "H 1.72, Si 2.29, Si 2.56", "H 1.76, Si 2.40, Si 2.43", "H 1.74, Si 2.41, Si 2.44"], "heights_over_the_clean_slab's_highest_atom_but_H_ang": [1.31, 0.77, 1.23, 0.87, 0.95], "largest_move_of_a_slab_atom_but_H_ang": 0.45, "bader_charge_e": 0.02, "atoms'_Hirshfeld_moments_muB": [0.0, -0.1, -0.1, 0.0, 0.0], "moment_of_the_cell_muB": -1.0, "highest_filled_and_lowest_empty_level_on_the_mesh_from_the_vacuum_eV": [-4.11, -3.77], "binding_within_the_cluster_lifted_off_and_frozen_eV": 8.98, "binding_of_that_frozen_cluster_to_the_slab_eV": 5.23, "distance_to_its_periodic_image_ang": 6.8, "atoms_from_its_middle_ang": ["Cu -0.49 0.46 0.29", "Cu -0.06 -1.78 -0.26", "Cu 1.87 0.07 0.20", "Cu -2.32 -1.04 -0.15", "Cu 1.01 2.28 -0.08"], "nearest_slab_atoms_ang": ["H -1.68 1.61 0.49", "H 2.87 -1.26 0.60", "H 1.26 3.95 0.37", "H -3.98 -1.38 0.34", "Si 2.15 -2.02 -0.68", "Si -0.02 -2.94 -2.22", "Si -1.93 1.78 -1.08", "Si -2.76 -0.07 -2.30", "Si 0.86 4.47 -1.06", "Si -4.57 -0.99 -1.07", "Si -0.05 2.61 -2.25", "Si 2.79 -0.24 -2.16", "H 4.34 1.12 0.42", "H -1.24 -4.42 0.41", "Si 4.61 0.73 -1.01", "Si -0.90 -4.74 -1.01"]}, "heaped": {"shape": "three-dimensional", "raised_atoms": 1, "distances_between_neighbours_ang": [2.28, 2.39, 2.39, 2.39, 2.42, 2.42, 2.44, 2.44, 2.55], "each_atom's_nearest_in_the_slab_ang": ["H 1.58, Si 2.30", "H 1.58, Si 2.30", "Si 2.38, Si 2.42, Si 2.43", "Si 2.36, Si 2.37, Si 2.37", "H 2.79, H 2.79"], "heights_over_the_clean_slab's_highest_atom_but_H_ang": [1.56, 1.55, -0.18, -0.17, 2.09], "largest_move_of_a_slab_atom_but_H_ang": 0.2, "bader_charge_e": -0.2, "atoms'_Hirshfeld_moments_muB": [0.1, 0.1, 0.1, 0.1, 0.1], "moment_of_the_cell_muB": 1.0, "highest_filled_and_lowest_empty_level_on_the_mesh_from_the_vacuum_eV": [-3.93, -3.75], "binding_within_the_cluster_lifted_off_and_frozen_eV": 9.12, "binding_of_that_frozen_cluster_to_the_slab_eV": 4.91, "distance_to_its_periodic_image_ang": 8.7, "atoms_from_its_middle_ang": ["Cu -1.09 0.52 0.58", "Cu 0.52 -1.09 0.58", "Cu -1.19 -1.19 -1.15", "Cu 0.61 0.61 -1.14", "Cu 1.15 1.15 1.12"], "nearest_slab_atoms_ang": ["H 1.59 -2.26 0.68", "H -2.25 1.59 0.68", "Si -2.38 1.63 -0.96", "Si 1.63 -2.38 -0.96", "Si 0.98 0.98 -3.44", "Si 2.48 -0.48 -2.12", "Si -0.48 2.48 -2.12", "Si -1.68 -1.68 -3.43", "Si -3.20 -0.24 -2.13", "Si -0.24 -3.19 -2.13", "H 3.85 0.89 0.46", "H 0.89 3.85 0.46"]}, "reacted": {"shape": "three-dimensional", "distances_between_neighbours_ang": [2.44, 2.46, 2.46, 2.48, 2.48, 2.62, 2.62], "each_atom's_nearest_in_the_slab_ang": ["Si 2.39, Si 2.39, Si 2.42, Si 2.53, Si 2.55, Si 2.69", "Si 2.29, Si 2.44, Si 2.49", "Si 2.30, Si 2.41, Si 2.52, Si 2.54", "Si 2.30, Si 2.41, Si 2.52, Si 2.54", "Si 2.39, Si 2.39, Si 2.42, Si 2.52, Si 2.55, Si 2.69"], "heights_over_the_clean_slab's_highest_atom_but_H_ang": [-1.28, 0.03, -1.06, -1.06, -1.28], "slab_bonds_parted": {"Si–Si": 4}, "largest_move_of_a_slab_atom_but_H_ang": 2.63, "bader_charge_e": -0.26, "atoms'_Hirshfeld_moments_muB": [0.1, 0.1, 0.1, 0.1, 0.1], "moment_of_the_cell_muB": 1.0, "highest_filled_and_lowest_empty_level_on_the_mesh_from_the_vacuum_eV": [-4.7, -4.5], "distance_to_its_periodic_image_ang": 6.9, "atoms_from_its_middle_ang": ["Cu 2.19 0.60 -0.35", "Cu 0.35 -0.35 0.96", "Cu -0.11 1.83 -0.13", "Cu -1.83 0.11 -0.13", "Cu -0.60 -2.19 -0.35"], "nearest_slab_atoms_ang": ["Si -0.95 0.95 2.33", "Si -3.17 0.52 1.70", "Si -0.52 3.17 1.70", "Si -2.39 -3.12 -1.64", "Si 3.12 2.39 -1.64", "Si 0.27 -0.27 -1.47", "Si 1.54 3.58 -0.33", "Si -3.58 -1.54 -0.33", "Si 4.59 0.93 -0.31", "Si -0.93 -4.59 -0.31", "Si 1.90 -1.90 -0.21", "Si -2.20 2.20 -1.51", "Si 0.93 -3.74 0.97", "Si 3.74 -0.93 0.97", "Si -0.93 -1.77 -2.98", "Si 1.77 0.93 -2.98", "H 3.41 -0.57 2.38", "H 0.57 -3.41 2.38", "H 0.52 3.80 2.57", "H -3.80 -0.52 2.57"]}}, "lone_adatom": {"binding_against_the_free_atom_eV": {"r²SCAN+rVV10": 2.24, "PBEsol": 2.53, "rev-vdW-DF2": 1.79}, "in_r²SCAN+rVV10": {"each_atom's_nearest_in_the_slab_ang": ["Si 2.39, Si 2.39, Si 2.43, Si 2.43, Si 2.43, Si 2.67"], "heights_over_the_clean_slab's_highest_atom_but_H_ang": [-1.26], "largest_move_of_a_slab_atom_but_H_ang": 0.06, "bader_charge_e": -0.05, "atoms'_Hirshfeld_moments_muB": [0.2], "moment_of_the_cell_muB": 1.0, "highest_filled_and_lowest_empty_level_on_the_mesh_from_the_vacuum_eV": [-3.79, -3.64]}}, "free_atom's_unpaired_electrons": {"r²SCAN+rVV10": 1.0, "PBEsol": 1.0, "rev-vdW-DF2": 1.0, "HSE06+D3(BJ)": 1.0}, "bulk_metal_cohesive_energy_eV": {"r²SCAN+rVV10": 4.14, "PBEsol": 4.08, "rev-vdW-DF2": 3.6}, "clean_slab_in_r²SCAN+rVV10": {"band_edges_from_the_vacuum_on_a_2x2_mesh_through_Gamma_eV": [-5.19, -3.77]}, "other_runs": "Those of the lone adatom, the clean slab and the other references are in this pair's record of two atoms, and each smaller cluster's in its own.", "notes_on_the_results": {"doubts": ["The lone adatom lies 1.3 Å below the slab's highest atom but H, and so in the surface or a hollow of it.", "An atom of the heaped cluster of 4 lies 0.7 Å below the slab's highest atom but H, and so in the surface or a hollow of it.", "In r²SCAN+rVV10 the lone adatom has sunk into the surface, while 5 of the 5 atoms of the cluster that the energies use lie over 1.5 Å higher. So its bindings against lone adatoms include the cost of bringing those up, and don't say how atoms bind when they meet on top of the surface.", "With 3, 4 and 5 Cu a reacted structure lies lower in r²SCAN+rVV10, so the intact ones that the energies use are only metastable."]}, "run_times": ["relaxations with a learned potential, and not DFT, 5 runs (85 atoms): 1 to 30 s each on one shared H100.", "search for a cluster's structures on the learned potential PET-MAD-S v1.6.0 (85 atoms): 656 s on 8 vCPUs (AMD EPYC).", "search for a cluster's structures on the learned potential PET-OMat-S v1.0.0 (85 atoms): 454 s on 8 vCPUs (AMD EPYC).", "r²SCAN+rVV10 points of a first look at a cluster, in the DFT code, 9 runs (85 atoms): 53 to 191 s each on 8 vCPUs (AMD EPYC, Intel Xeon).", "r²SCAN+rVV10 points of a first look at a cluster (first steps chosen on PET-OMat-S v1.0.0, corrected to them), in the DFT code, 12 runs (85 atoms): 67 to 205 s each on 8 vCPUs (AMD EPYC, Intel Xeon).", "r²SCAN+rVV10 points of a first look at a cluster (first steps chosen on PET-MAD-S v1.6.0, corrected to them), in the DFT code, 13 runs (85 atoms): 77 to 301 s each on 8 vCPUs (AMD EPYC, Intel Xeon).", "r²SCAN+rVV10 points that relax a cluster (first steps chosen on PET-MAD-S v1.6.0, corrected to them), in the DFT code, 5 runs (85 atoms): 38 to 132 s each on 8 vCPUs (AMD EPYC).", "r²SCAN+rVV10 points that relax a cluster, in the DFT code, 2 runs (85 atoms): 94 to 146 s each on 8 vCPUs (AMD EPYC).", "r²SCAN+rVV10 points that relax a cluster (first steps chosen on PET-OMat-S v1.0.0, corrected to them), in the DFT code, 3 runs (85 atoms): 36 to 146 s each on 8 vCPUs (AMD EPYC, Intel Xeon).", "r²SCAN+rVV10 points that relax a cluster, with the search for lower states (first steps chosen on PET-MAD-S v1.6.0, corrected to them), in the DFT code, 2 runs (85 atoms): 389 to 391 s each on 16 vCPUs (AMD EPYC, Intel Xeon).", "r²SCAN+rVV10 points that relax a cluster, with the search for lower states (first steps chosen on PET-OMat-S v1.0.0, corrected to them), in the DFT code, 3 runs (85 atoms): 205 to 390 s each on 16 vCPUs (AMD EPYC).", "r²SCAN+rVV10 points that relax a cluster, with the search for lower states, in the DFT code (85 atoms): 262 s on 16 vCPUs (AMD EPYC).", "search for a cluster's structures at the lone adatom's depth, on the learned potential PET-MAD-S v1.6.0, 2 runs (85 atoms): 125 to 189 s each on 16 vCPUs (AMD EPYC, Intel Xeon).", "search for a cluster's structures at the lone adatom's depth, on the learned potential PET-OMat-S v1.0.0, 2 runs (85 atoms): 112 to 173 s each on 16 vCPUs (AMD EPYC).", "r²SCAN+rVV10 points of a first look at a cluster (first steps chosen on PET-MAD-S v1.6.0, corrected to them), in the DFT code, 4 runs (85 atoms): 18 to 31 s each on one H100.", "r²SCAN+rVV10 points of a first look at a cluster (first steps chosen on PET-OMat-S v1.0.0, corrected to them), in the DFT code, 4 runs (85 atoms): 16 to 34 s each on one H100.", "r²SCAN+rVV10 points that relax a cluster (first steps chosen on PET-OMat-S v1.0.0, corrected to them), in the DFT code, 2 runs (85 atoms): 15 to 21 s each on one H100.", "r²SCAN+rVV10 points that relax a cluster (first steps chosen on PET-MAD-S v1.6.0, corrected to them), in the DFT code (85 atoms): 15 s on one H100.", "PBEsol points that relax a cluster, with the search for lower states (first steps chosen on PET-MAD-S v1.6.0, corrected to them), in the DFT code (85 atoms): 186 s on 16 vCPUs (AMD EPYC).", "rev-vdW-DF2 points that relax a cluster, with the search for lower states (first steps chosen on PET-MAD-S v1.6.0, corrected to them), in the DFT code (85 atoms): 312 s on 16 vCPUs (AMD EPYC).", "r²SCAN+rVV10 single points of a cluster lifted off its slab, with the search for lower states, in the DFT code, 2 runs (5 atoms): 70 to 152 s each on 8 vCPUs (AMD EPYC).", "PBEsol points that relax a cluster, with the search for lower states (first steps chosen on PET-OMat-S v1.0.0, corrected to them), in the DFT code (85 atoms): 275 s on 16 vCPUs (Intel Xeon).", "rev-vdW-DF2 points that relax a cluster, with the search for lower states (first steps chosen on PET-OMat-S v1.0.0, corrected to them), in the DFT code (85 atoms): 358 s on 16 vCPUs (Intel Xeon).", "r²SCAN+rVV10 points that relax a cluster, with the search for lower states, in the DFT code (85 atoms): 49 s on one H100."]}